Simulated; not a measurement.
{"formula": "La3YPt4", "space_group": "P-1", "property": "plasma frequency and Fermi velocity", "method": {"name": "r²SCAN", "program": "The DFT code and BoltzTraP2 26.3.1", "known_error": "In our tests on 28 metals, its plasma frequencies missed the measured ones by 13% in the median and were mostly too high, most of all in the magnets Fe and FeSn, at 1.7 and 2.6 times the measured."}, "notes": ["BoltzTraP2 interpolated the bands from 13502 irreducible k-points. The sums over the Fermi surface are at 300 K, without spin–orbit coupling. The plasma frequency is Drude's, unscreened. All electrons are taken to have one mean free path λ, which isn't calculated. Correlations that make electrons heavier are left out."], "structure": {"cell": {"a": 7.385, "b": 7.386, "c": 7.877, "alpha": 74.52, "beta": 74.54, "gamma": 75.44}, "sites": [["La", "2i", 0.2366, 0.4904, 0.3158], ["La", "2i", 0.2588, 0.013, 0.6839], ["La", "2i", 0.2621, 0.0123, 0.1796], ["Y", "2i", 0.2387, 0.4897, 0.8203], ["Pt", "2i", 0.031, 0.7768, 0.0408], ["Pt", "2i", 0.0395, 0.7818, 0.5527], ["Pt", "2i", 0.4635, 0.711, 0.958], ["Pt", "2i", 0.4677, 0.7109, 0.4535]], "relaxed_in": "r²SCAN", "starting_structure": "a guess, made by putting other elements into another crystal's structure, and relaxing or resizing it with learned potentials"}, "values": {"plasma_frequency_eV": 3.75, "rms_fermi_velocity_1e5_m_per_s": 4.33, "resistivity_times_mean_free_path_1e-16_ohm_m2": 16.4, "lowest_plasma_frequency_eV": 3.29, "highest_plasma_frequency_eV": 4.19, "resistivity_times_mean_free_path_along_best_axis_1e-16_ohm_m2": 13.3, "resistivity_times_mean_free_path_along_worst_axis_1e-16_ohm_m2": 20.7}, "ground_state": {"method": "r²SCAN", "program": "dft", "energy_above_hull_meV_per_atom": 11, "magnetic_order": "none"}, "notes_on_the_results": {"notes": ["The plasma frequency is 4.19 eV at 2° from [1−10], 3.72 at 5° from c and 3.29 at 15° from [11−1], with a root mean square of 3.75. On their own k-mesh, these sums have 0.70 states per eV and atom at the Fermi level.", "The resistivity times λ is 13.3 × 10⁻¹⁶ Ω m² at 3° from [1−10], 16.9 at 5° from c and 20.7 at 15° from [11−1], with a harmonic mean of 16.4."]}, "run_times": {"this_property": ["r²SCAN single point with band energies, 40 runs (16 atoms, 144 k-points): from 42 s (bands at 282 k-points) to 4.8 min (bands at 693 k-points) on 16 vCPUs, summing to 63 min.", "BoltzTraP2, band interpolation and Boltzmann transport, 4 runs (16 atoms, 9 bands): from 4 s (101 irreducible k-points) to 20 s (2,206 irreducible k-points) on 4 vCPUs (Intel Xeon), summing to 34 s.", "BoltzTraP2, band interpolation and Boltzmann transport, 2 runs (16 atoms, 9 bands): 82 s (6,238 irreducible k-points) and 7.4 min (13,502 irreducible k-points) on 32 vCPUs.", "Together these used 21 vCPU-hours."]}}